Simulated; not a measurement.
{"title": "P dissolved in OsAl, between its sites and at its vacancies", "series": ["Light impurities in OsAl, at Al vacancies", "Light impurities in OsAl, at Os vacancies", "Light impurities in OsAl, between the sites", "P in intermetallic compounds, at vacancies", "P in intermetallic compounds, between the sites"], "method": "Plane-wave PAW DFT in VASP 6.6.1, in a neutral periodic cell of the ideal crystal, of fixed size, with no spin–orbit coupling. The supercells have no spin, though PBEsol tested the guest's main structures for a moment. The learned potentials PET-MAD-S 1.6 and PET-OMat-S 1.0 proposed structures and shaped the optimiser's steps, and give none of the values. r²SCAN relaxed them with quicker settings: a coarse 2×2×2 k-mesh, a smearing of 0.2 eV, a cutoff of 400 eV, and softer PAW datasets, some with fewer semicore shells. Those also gave the guest's force constants, by central differences with the host held still. Its final energies are single points at 500 eV, with the recommended or harder datasets, on a 5×5×5 mesh in the coarse mesh's density (Harris's energy), extrapolated from a smearing of 0.1 eV to none. For those each structure was given any symmetry that it had within 0.1 Å, and stretched to those datasets' lattice, which was relaxed at 800 eV. r²SCAN+rVV10, PBEsol and RPBE gave single points at those structures on the coarse mesh, stretched to each one's own lattice (for r²SCAN+rVV10 only to first order, by the pressure), and take r²SCAN's correction for the mesh and its force constants. Each relaxed its own gases and elements.", "search": "Each potential relaxed the guest from starts all over the crystal and within 2.8 Å of each vacancy, and shook the lowest forms. Forms with a neighbour of another element in the vacancy, and the guest at that neighbour's site, were also sought. r²SCAN screened the unlike low ones by single points, and relaxed the likeliest. A lower form can be missed, and the guest meets no other defect or guest. Twenty random cases were searched again, harder and from another seed but with the same potentials. They gave no lower interstitial, and one trap that was 0.04 eV lower. ", "definitions": "A solution energy is that of putting one guest atom in the crystal, in the lowest form found, and is positive where that costs energy. It's static unless it has the zero-point energies, of the guest and the gas alone. At a vacancy the guest may take the empty site or lie beside it, and the removed atom joins its own pure element (face-centred cubic Al; hexagonal close-packed Os), so those energies are lower in a crystal that is poor in that element, and the sites are not for one equilibrium. A binding energy is that gained when an interstitial guest meets a vacancy that is already there. A solubility is the guests per host atom in equilibrium with 1 bar of each named gas, for an ideal gas and guests that don't meet. Above about −2 it only says how far the guest's activity must fall for the solution to be dilute, and any compound that the guest forms with the host would cap it. Values at a temperature count the guest's own harmonic vibrations and its equivalent places, but not the host's vibrations, expansion, melting or changes of phase, which can be worth a decade or two. A relaxation volume is the defect's swelling of the crystal at a fixed shape: the rise in the cell's pressure times its volume, over the bulk modulus for an even scaling of the perfect crystal. A free crystal's can differ much where the crystal is anisotropic or its atoms shift under pressure, and a small one even in sign. The strain energy is roughly what the even swelling would release, and hasn't been taken off.", "known_errors": "We found no sound measurement for this sort of guest and host, so these values are unchecked. In tests, a still finer mesh moved solution and binding energies by up to 0.07 eV (6%) in eight cases, harder datasets at 600 eV by up to 0.04 eV (1%) in six, and a self-consistent density moved five solution energies by up to 0.03 eV (1%). Seventeen metals' vacancies were within 3% of a second program's. The fine mesh's own correction can be 0.6 eV (20 to 60%), so the other methods, which borrow it, aren't wholly independent. The cell's size wasn't tested. Relaxation volumes come from the coarse mesh, and were up to 12% off for five interstitials, and probably about 20% for copper's vacancy, though one doubtful test gave 50%.", "host": {"name": "OsAl", "structure": "CsCl type", "space_group": "Pm-3m (221)", "r²SCAN lattice constants, Å": [2.998, 2.998, 2.998], "r²SCAN bulk modulus, under a uniform stretch with no relaxation, GPa": 260, "supercell": "108 sites, about 13 Å or more from their images", "formation energy, eV per atom": {"r²SCAN": -0.48, "r²SCAN+rVV10": -0.46, "PBEsol": -0.37, "RPBE": -0.39}, "r²SCAN mean Bader charges, e": {"Os": -2.2, "Al": 2.2}}, "forms": {"as an interstitial": {"solution energy, eV": {"from P₂ gas": {"static": {"r²SCAN": 2.74, "r²SCAN+rVV10": 2.6, "PBEsol": 2.44, "RPBE": 2.81}, "with zero-point energies": {"r²SCAN": 2.81, "r²SCAN+rVV10": 2.67, "PBEsol": 2.51, "RPBE": 2.88}}, "from PH₃, leaving H₂": {"static": {"r²SCAN": 3.71, "r²SCAN+rVV10": 3.57, "PBEsol": 3.51, "RPBE": 3.62}, "with zero-point energies": {"r²SCAN": 3.57, "r²SCAN+rVV10": 3.43, "PBEsol": 3.37, "RPBE": 3.49}}}, "agreement": "r²SCAN, r²SCAN+rVV10, PBEsol and RPBE put the static solution energy from P₂ gas from 2.44 to 2.81 eV, a spread of 14% of r²SCAN's value.", "log₁₀ of the solubility in this form": {"under P₂": {"100 °C": {"r²SCAN": -42.6, "r²SCAN+rVV10": -40.7, "PBEsol": -38.6, "RPBE": -43.7}, "400 °C": {"r²SCAN": -25.9, "r²SCAN+rVV10": -24.8, "PBEsol": -23.7, "RPBE": -26.5}, "800 °C": {"r²SCAN": -18.1, "r²SCAN+rVV10": -17.4, "PBEsol": -16.7, "RPBE": -18.4}}, "under PH₃ and H₂": {"100 °C": {"r²SCAN": -48.9, "r²SCAN+rVV10": -47.1, "PBEsol": -46.3, "RPBE": -47.9}, "400 °C": {"r²SCAN": -26.9, "r²SCAN+rVV10": -25.9, "PBEsol": -25.5, "RPBE": -26.4}, "800 °C": {"r²SCAN": -16.6, "r²SCAN+rVV10": -16.0, "PBEsol": -15.7, "RPBE": -16.3}}}, "r²SCAN's lowest form": {"form": "The guest lies 1.5 Å from the nearest site, which is one of Al.", "guest's nearest atoms' distances, Å": {"Al": [2.14, 2.14], "Os": [2.2, 2.2, 2.2, 2.2]}, "guest's Bader charge, e": -0.78, "guest's Bader volume, Å³": 12.9, "quanta of the guest's vibrations, meV": [62, 62, 65], "relaxation volume, Å³": 20.4, "strain energy of the fixed cell, eV": 0.23, "atoms around the guest (x y z from it, Å)": "Al 0.00 2.14 0.00; Al 0.00 -2.14 0.00; Os -1.55 0.00 1.55; Os 1.55 0.00 -1.55; Os -1.55 0.00 -1.55; Os 1.55 0.00 1.55; Al 0.00 -1.55 3.00; Al -3.00 -1.55 0.00; Al 0.00 1.55 -3.00; Al 3.00 1.55 0.00; Al 0.00 -1.55 -3.00; Al 3.00 -1.55 0.00; Al 0.00 1.55 3.00; Al -3.00 1.55 0.00"}}, "at the Al vacancy": {"lone vacancy's formation energy, eV": {"r²SCAN": 3.21, "r²SCAN+rVV10": 3.31, "PBEsol": 3.08, "RPBE": 2.86}, "solution energy, with the making of the vacancy, eV": {"from P₂ gas": {"static": {"r²SCAN": -0.59, "r²SCAN+rVV10": -0.82, "PBEsol": -1.13, "RPBE": -0.28}, "with zero-point energies": {"r²SCAN": -0.56, "r²SCAN+rVV10": -0.8, "PBEsol": -1.11, "RPBE": -0.26}}, "from PH₃, leaving H₂": {"static": {"r²SCAN": 0.39, "r²SCAN+rVV10": 0.16, "PBEsol": -0.06, "RPBE": 0.53}, "with zero-point energies": {"r²SCAN": 0.19, "r²SCAN+rVV10": -0.04, "PBEsol": -0.25, "RPBE": 0.34}}}, "binding energy, eV": {"static": {"r²SCAN": 6.53, "r²SCAN+rVV10": 6.72, "PBEsol": 6.65, "RPBE": 5.95}, "with zero-point energies": {"r²SCAN": 6.58, "r²SCAN+rVV10": 6.77, "PBEsol": 6.7, "RPBE": 6.0}}, "agreement": "r²SCAN, r²SCAN+rVV10, PBEsol and RPBE put the static binding energy from 5.95 to 6.72 eV, a spread of 12% of r²SCAN's value.", "log₁₀ of the vacancies per host atom that would trap half of the guests": {"100 °C": {"r²SCAN": -88.2, "r²SCAN+rVV10": -90.8, "PBEsol": -89.8, "RPBE": -80.3}, "400 °C": {"r²SCAN": -48.8, "r²SCAN+rVV10": -50.2, "PBEsol": -49.7, "RPBE": -44.4}, "800 °C": {"r²SCAN": -30.5, "r²SCAN+rVV10": -31.4, "PBEsol": -31.1, "RPBE": -27.8}}, "the lone vacancy, in r²SCAN": "Its lowest form found isn't the plain one. Site with no atom of its own within 0.7 Å: Os (2.6 Å from the emptied site). An atom of Os (0.3 Å from the emptied site) stands on a site of Al.", "in r²SCAN": {"form": "The guest is on a site of Al, 0.0 Å from its centre.", "guest's nearest atoms' distances, Å": {"Os": [2.5, 2.5, 2.5, 2.5, 2.5, 2.5, 2.5, 2.5], "Al": [3.08, 3.08, 3.08, 3.08, 3.08, 3.08]}, "guest's Bader charge, e": -0.1, "guest's Bader volume, Å³": 11.6, "quanta of the guest's vibrations, meV": [32, 32, 32], "relaxation volume, Å³": -2.9, "strain energy of the fixed cell, eV": 0.0, "atoms around the guest (x y z from it, Å)": "Os 1.44 -1.44 -1.44; Os -1.44 1.44 -1.44; Os 1.44 1.44 1.44; Os -1.44 -1.44 -1.44; Os 1.44 -1.44 1.44; Os -1.44 1.44 1.44; Os -1.44 -1.44 1.44; Os 1.44 1.44 -1.44; Al 0.00 -3.08 0.00; Al 0.00 0.00 3.08; Al -3.08 0.00 0.00; Al 0.00 0.00 -3.08; Al 3.08 0.00 0.00; Al 0.00 3.08 0.00"}}, "at the Os vacancy": {"lone vacancy's formation energy, eV": {"r²SCAN": 1.54, "r²SCAN+rVV10": 1.63, "PBEsol": 1.43, "RPBE": 1.3}, "solution energy, with the making of the vacancy, eV": {"from P₂ gas": {"static": {"r²SCAN": -0.59, "r²SCAN+rVV10": -0.79, "PBEsol": -1.05, "RPBE": -0.24}, "with zero-point energies": {"r²SCAN": -0.56, "r²SCAN+rVV10": -0.76, "PBEsol": -1.02, "RPBE": -0.22}}, "from PH₃, leaving H₂": {"static": {"r²SCAN": 0.39, "r²SCAN+rVV10": 0.19, "PBEsol": 0.02, "RPBE": 0.56}, "with zero-point energies": {"r²SCAN": 0.2, "r²SCAN+rVV10": 0.0, "PBEsol": -0.16, "RPBE": 0.38}}}, "binding energy, eV": {"static": {"r²SCAN": 4.86, "r²SCAN+rVV10": 5.02, "PBEsol": 4.92, "RPBE": 4.36}, "with zero-point energies": {"r²SCAN": 4.91, "r²SCAN+rVV10": 5.06, "PBEsol": 4.96, "RPBE": 4.4}}, "agreement": "r²SCAN, r²SCAN+rVV10, PBEsol and RPBE put the static binding energy from 4.36 to 5.02 eV, a spread of 14% of r²SCAN's value.", "log₁₀ of the vacancies per host atom that would trap half of the guests": {"100 °C": {"r²SCAN": -67.3, "r²SCAN+rVV10": -69.4, "PBEsol": -68.1, "RPBE": -60.5}, "400 °C": {"r²SCAN": -38.0, "r²SCAN+rVV10": -39.1, "PBEsol": -38.4, "RPBE": -34.2}, "800 °C": {"r²SCAN": -24.4, "r²SCAN+rVV10": -25.1, "PBEsol": -24.6, "RPBE": -22.0}}, "in r²SCAN": {"form": "The guest is on a site of Al, 0.2 Å from its centre. An atom of Al (2.7 Å from the guest) stands on a site of Os.", "guest's nearest atoms' distances, Å": {"Os": [2.36, 2.46, 2.46, 2.46, 2.52, 2.52, 2.52], "Al": [2.72, 2.95, 2.95, 2.95]}, "guest's Bader charge, e": -0.2, "guest's Bader volume, Å³": 12.0, "quanta of the guest's vibrations, meV": [32, 32, 39], "relaxation volume, Å³": 0.3, "strain energy of the fixed cell, eV": 0.0, "atoms around the guest (x y z from it, Å)": "Os -1.36 1.36 1.36; Os 1.57 1.34 1.34; Os -1.34 1.34 -1.57; Os -1.34 -1.57 1.34; Os 1.55 -1.55 1.23; Os -1.23 -1.55 -1.55; Os 1.55 1.23 -1.55; Al 1.57 -1.57 -1.57; Al -2.95 -0.12 -0.12; Al 0.12 -0.12 2.95; Al 0.12 2.95 -0.12; Al 0.07 -3.24 -0.07; Al 3.24 -0.07 -0.07; Al 0.07 -0.07 -3.24"}}}, "run_times": ["a perfect crystal, relaxed in r²SCAN in VASP, 4 runs (1 to 2 atoms): 27 to 137 s each on 32 vCPUs (AMD EPYC).", "a perfect crystal, relaxed in PBEsol in VASP, 3 runs (1 to 2 atoms): 27 to 79 s each on 32 vCPUs (AMD EPYC).", "a perfect crystal, relaxed in RPBE in VASP, 3 runs (1 to 2 atoms): 27 to 114 s each on 32 vCPUs (AMD EPYC, Intel Xeon).", "a perfect crystal, relaxed in r²SCAN+rVV10 in VASP, 3 runs (1 to 2 atoms): 52 to 134 s each on 32 vCPUs (AMD EPYC, Intel Xeon).", "a reference gas, relaxed in r²SCAN in VASP, with its vibrations, 3 runs (2 to 4 atoms): 186 to 377 s each on 16 vCPUs (AMD EPYC).", "a reference gas, relaxed in PBEsol in VASP, with its vibrations, 3 runs (2 to 4 atoms): 65 to 195 s each on 16 vCPUs (AMD EPYC, Intel Xeon).", "a reference gas, relaxed in RPBE in VASP, with its vibrations, 3 runs (2 to 4 atoms): 90 to 153 s each on 16 vCPUs (AMD EPYC).", "a reference gas, relaxed in r²SCAN+rVV10 in VASP, with its vibrations, 3 runs (2 to 4 atoms): 446 to 859 s each on 16 vCPUs (AMD EPYC).", "single points in r²SCAN and r²SCAN+rVV10 in VASP, with Bader charges by critic2, and r²SCAN's levels on the fine mesh, 7 runs (107 to 109 atoms): 2,304 to 4,150 s each on 32 vCPUs (AMD EPYC, Intel Xeon).", "a PBEsol single point in VASP, on the coarse mesh, 7 runs (107 to 109 atoms): 424 to 695 s each on 16 vCPUs (AMD EPYC, Intel Xeon).", "a RPBE single point in VASP, on the coarse mesh, 7 runs (107 to 109 atoms): 427 to 747 s each on 16 vCPUs (AMD EPYC, Intel Xeon).", "a search for forms and paths with the learned potential PET-MAD-S 1.6, which only proposes structures (109 atoms): 1,987 s on 8 vCPUs (AMD EPYC).", "a search for forms and paths with the learned potential PET-OMat-S 1.0, which only proposes structures (109 atoms): 728 s on 8 vCPUs (AMD EPYC).", "the choice of the next runs, with any further paths from the learned potential PET-MAD-S 1.6, 7 runs: 2 to 3 s each on 4 vCPUs (AMD EPYC, Intel Xeon).", "a r²SCAN single point in VASP, to screen a proposed structure, 15 runs (107 to 109 atoms): 453 to 1,091 s each on 16 vCPUs (AMD EPYC, Intel Xeon).", "a r²SCAN relaxation in VASP, with the guest's force constants, 4 runs (108 to 109 atoms): 1,328 to 2,525 s each on 32 vCPUs (AMD EPYC, Intel Xeon).", "a r²SCAN search for a saddle in VASP, with the guest's force constants and a descent to its ends, 3 runs (109 atoms): 1,985 to 3,228 s each on 32 vCPUs (AMD EPYC, Intel Xeon).", "a r²SCAN search for a saddle in VASP, from an elastic band, with the guest's force constants and a descent to its ends, 3 runs (109 atoms): 5,548 to 8,487 s each on 32 vCPUs (AMD EPYC).", "PBEsol single points in VASP, with and without spin, 4 runs (108 to 109 atoms): 1,168 to 1,519 s each on 16 vCPUs (AMD EPYC).", "a search for single sites' forms with the learned potential PET-MAD-S 1.6, which only proposes structures, 2 runs (107 atoms): 229 to 394 s each on 4 vCPUs (AMD EPYC).", "a search for single sites' forms with the learned potential PET-OMat-S 1.0, which only proposes structures, 2 runs (107 atoms): 161 to 229 s each on 4 vCPUs (AMD EPYC).", "a r²SCAN relaxation in VASP, 2 runs (107 atoms): 870 to 976 s each on 32 vCPUs (AMD EPYC).", "a search for the guest's forms at a vacancy with the learned potential PET-MAD-S 1.6, which only proposes structures, 4 runs (108 atoms): 97 to 446 s each on 8 vCPUs (AMD EPYC, Intel Xeon).", "a search for the guest's forms at a vacancy with the learned potential PET-OMat-S 1.0, which only proposes structures, 2 runs (108 atoms): 99 to 151 s each on 8 vCPUs (Intel Xeon)."]}